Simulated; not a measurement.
{"reaction": "MoCl5 + Si(OOH)(OSiH3)3 → Mo(OOSi(OSiH3)3)Cl4 + HCl", "site": "Si(OOH)(OSiH3)3 stands for a hydroperoxide. The surface is silica.", "what": "Exchange. It breaks Mo–Cl and H–O, and makes Mo–O and H–Cl.", "about": "In area-selective deposition, unwanted growth often starts at a few sites or flaws of the surface that should stay bare. This is one first reaction at such a site, of a precursor, a fragment of one, an inhibitor, a co-reactant or a by-product. The second reactant is a small molecule that stands for one site of a surface, and its other groups only cap the bonds that would go on into the solid. It's free in the gas, so it lacks the solid's stiffness, crowding and neighbouring sites, and a cap that bends round and binds can set a value or a trend. Each molecule is taken as a monomer, though some dimerise, as many of Al's do. The entropies and rates are those of two free molecules, so they don't give a chance of sticking to a surface. The reaction was listed by rule, so the same pair may react faster in another way, and its molecules may never have been made. A complex may be held by a cap, and needn't be the lowest. Formulas show which atoms were joined at the start, and no multiple bonds.", "method": {"program": "PySCF 2.15.1, in Gaussian basis sets with density fitting. Elements beyond Kr have scalar-relativistic core potentials, and lighter ones no relativity.", "search": "The learned potential OrbMol-v2 searched each molecule's shapes, conformers and spins. It sought the path from random guesses with the bonds half made, and by drawing the free molecules together, and followed each saddle down on both sides. Isomers of one complex are taken to interconvert freely.", "structures": "The lowest few forms of each molecule and the lowest path's saddles were relaxed in ωB97X-D3(BJ), in def2-TZVP with def2-SVP on C and H. So were that path's intermediates, and the reactants' complex and the deepest one where the potential binds them by over 34 kJ/mol, in one whole spin. That functional also gave the harmonic vibrations (by finite differences), the dipoles, the Mayer bond orders and the Hirshfeld charges, whose free atoms are spherical, spin-restricted Hartree–Fock ones.", "energies": "Single points on those structures in def2-TZVPD, with no counterpoise correction. ωB97M-V is the main method, and each molecule has the spin that is lowest in it. Open shells are unrestricted, and so is a singlet saddle, pair's complex or molecule with a partly filled d shell, where ωB97X-D3(BJ) finds that lower. Those states were tested for stability only in that functional, from which the others start. The d⁰ molecules of Cr, Ru and Os were tested too, unless a doubt says otherwise, but are taken as open shells only where all four functionals prefer that by 8 kJ/mol or more, since exact exchange favours it. Other singlet molecules are restricted and untested. r²SCAN has no exact exchange, and usually puts barriers too low. Spin–orbit coupling is left out, but for the levels of free O, OH and halogen atoms, which are from separate first-order PBE0 runs in our DFT code.", "thermal_terms": "Ideal gases at 1 bar, of rigid rotors with unscaled harmonic vibrations, each in one conformer. The entropy of modes under about 100 cm⁻¹ is damped by Grimme's formula. All the methods share these terms.", "rates": "Transition-state theory from the free reactants over each saddle, with Eckart's tunnelling. That is in series with their meeting, as hard spheres 5 Å across, and with the products' parting, by detailed balance with such a meeting (or for a single product, with its falling apart at kT/h). They're forward rates, in the limit of high pressure, with any complex in a steady state. An error of 10 kJ/mol changes one eightfold at 300 °C. The shared entropies' error can be tenfold too, and isn't in the spread."}, "known_errors": ["Against measurements on small molecules, ωB97M-V missed three of our five marks. Its reaction enthalpies are off by 7 kJ/mol on average (8%) in 27 cases with no transition metal, which passed, and by 20 (24%) in 14 with one, which missed. Its 16 rates of abstraction are off threefold on average, which passed. Its 12 other rates are off twentyfold, and their changes between like cases by 106%, which missed. The worst are its only two of transition metals: Ti(NMe2)4 with NH3 is ten million times too slow, for no known reason, and Fe(CO)4 with H2, which changes spin, 20,000 times too fast. Its 20 activation energies are off by 7 kJ/mol (42%), which missed. In that order CCSD(T), which lacks that Ti case, is off by 6%, 16%, elevenfold, eightfold and 21%. Four more cases have no calculated rate. Nearly all the rates are of silanes and germanes, and none is of Mo, W, Ru, Rh or Ir, nor of an exchange between centres, a silylation, an addition to an oxo or a transfer of O.", "In 47 random cases with a rate, most of them small, a separate search from other random starts gave one over ten times higher in 1 (2%), by 300,000 times, and over ten times lower in 2.", "DFT refines only the potential's lowest saddle for a stage, unless that fails. ", "No site's model was checked against a measurement on a surface. So a small difference between two sites may be chance."], "molecules": {"MoCl5": {"spin": "doublet", "reacting_bonds": ["Mo–Cl 2.28 Å, order 1.13"], "charges_e": ["Mo +0.65"], "dipole_D": 1.23, "symmetry_number": 2}, "Si(OOH)(OSiH3)3": {"spin": "singlet", "reacting_bonds": ["H–O 0.97 Å, order 0.96"], "dipole_D": 1.13, "symmetry_number": 1}, "Mo(OOSi(OSiH3)3)Cl4": {"spin": "doublet", "reacting_bonds": ["Mo–O 1.87 Å, order 1.00"], "charges_e": ["Mo +0.70"], "dipole_D": 3.28, "symmetry_number": 1}, "HCl": {"spin": "singlet", "reacting_bonds": ["H–Cl 1.28 Å, order 0.99"], "dipole_D": 1.26, "symmetry_number": 1}}, "reaction_enthalpy_at_298_K_kJ_mol": {"ωB97M-V": -39.2, "PW6B95-D3(BJ)": -39.3, "PBE0-D3(BJ)": -30.8, "r²SCAN-D4": -35.5, "range": "8.5 kJ/mol, 23% of their mean size", "signs": "agree"}, "of_which_zero_point_kJ_mol": -10.3, "reaction_entropy_at_298_K_J_mol_K": -69.0, "ωB97M-V_reaction_free_energy_at_1_bar_kJ_mol": {"100 °C": -13.3, "200 °C": -6.3, "300 °C": 0.6, "400 °C": 7.3}, "paths": [{"whole_spin": "doublet", "tries": 224, "path": "The lowest found. A lower one may exist.", "stages": [{"saddle_between": "the reactants' complex and the products' complex, by descents on the potential, whose saddle is like this one", "imaginary_mode_cm-1": "869i", "enthalpy_over_the_free_reactants_at_298_K_kJ_mol": {"ωB97M-V": 2.2, "PW6B95-D3(BJ)": 0.0, "PBE0-D3(BJ)": 3.8, "r²SCAN-D4": -8.7, "range": "12.5 kJ/mol, of values near zero", "signs": "differ"}, "of_which_zero_point_kJ_mol": -8.3, "entropy_at_298_K_J_mol_K": -223.4, "parting": ["Mo–Cl 2.59 Å, order 0.63", "H–O 1.29 Å, order 0.35"], "forming": ["Mo–O 2.10 Å, order 0.55", "H–Cl 1.50 Å, order 0.58"], "other_bonds_between_the_two": ["Mo–O 2.13 Å, order 0.36"], "charge_on_the_first_reactants_atoms_e": -0.07, "spin_on_them": 0.98, "structure_Å": "Mo 0.00 0.00 0.00; Cl -2.04 -0.88 -0.48; Cl 1.58 1.07 1.29; Cl -1.39 2.11 0.61; Cl -0.16 -1.32 1.86; Cl 1.35 -1.47 -1.04; O 0.54 1.66 -1.16; H -0.32 2.28 -0.43; O -0.37 0.88 -1.91; Si 0.16 0.56 -3.54; O -0.56 -0.83 -3.86; Si -0.40 -2.48 -3.84; H -1.16 -2.99 -5.01; H 1.03 -2.83 -3.97; H -0.96 -3.02 -2.59; O -0.46 1.76 -4.39; Si -1.95 2.26 -4.91; H -1.81 3.65 -5.39; H -2.91 2.19 -3.78; H -2.40 1.38 -6.02; O 1.74 0.56 -3.60; Si 3.29 0.47 -3.04; H 3.74 -0.94 -3.13; H 4.12 1.32 -3.92; H 3.35 0.95 -1.64"}], "lowest_complexes_found": [{"what": "the reactants' complex", "enthalpy_over_the_free_reactants_at_298_K_kJ_mol": {"ωB97M-V": -71.8, "PW6B95-D3(BJ)": -78.1, "PBE0-D3(BJ)": -70.1, "r²SCAN-D4": -70.6, "range": "8.0 kJ/mol, 11% of their mean size", "signs": "agree"}, "entropy_at_298_K_J_mol_K": -218.4, "parting": ["Mo–Cl 2.35 Å, order 0.98", "H–O 0.98 Å, order 0.90"], "forming": ["Mo–O 3.16 Å, order 0.03", "H–Cl 2.21 Å, order 0.10"], "other_bonds_between_the_two": ["Mo–O 2.26 Å, order 0.24"], "charge_on_the_first_reactants_atoms_e": -0.01, "spin_on_them": 0.98}]}], "rates": {"°C": [100, 200, 300, 400], "log10_rate_constant_cm3_per_molecule_and_s": {"ωB97M-V": [-18.3, -18.1, -18.0, -17.8], "PW6B95-D3(BJ)": [-18.1, -17.9, -17.8, -17.7], "PBE0-D3(BJ)": [-18.5, -18.3, -18.1, -17.9], "r²SCAN-D4": [-16.9, -17.0, -17.0, -17.0], "range": [1.6, 1.3, 1.1, 0.9]}, "ωB97M-V_log10_chance_per_collision": [-8.6, -8.5, -8.4, -8.2], "ωB97M-V_limited_at_300_°C_by": "a saddle", "ωB97M-V_tunnelling_factor_at_the_highest_saddle": [1.4, 1.2, 1.2, 1.1]}, "doubts": ["Some of these results are doubtful; see the notes after them."], "notes_on_the_results": {"doubts": ["In the product the new group has bent back and binds the metal again (Mo–O 2.15 Å, order 0.32), which lowers its enthalpy and entropy. A surface may not allow that, unless it's by a neighbouring group of the site itself.", "The highest saddle is also held by another of the model's groups (Mo–O 2.13 Å, order 0.36). Unless that is a neighbouring group of the site itself, a surface may not offer it, so the saddle may lie too low."]}, "run_times": ["search over shapes, conformers and spins, with the learned potential OrbMol-v2, 4 runs (2 to 23 atoms): 10 to 299 s each on 4 vCPUs (AMD EPYC, Intel Xeon).", "ωB97X-D3(BJ) relaxations and vibrations, and single points in four functionals, in PySCF, 2 runs (6 to 19 atoms): 965 to 1,621 s each on 16 vCPUs (AMD EPYC).", "ωB97X-D3(BJ) relaxations and vibrations, and single points in four functionals, in PySCF (23 atoms): 20,694 s on 32 vCPUs (AMD EPYC).", "ωB97X-D3(BJ) relaxations and vibrations, and single points in four functionals, in PySCF (2 atoms): 8 s on 4 vCPUs (AMD EPYC).", "search for a reaction's path, with the learned potential OrbMol-v2, 2 runs (25 atoms): 890 to 1,225 s each on 16 vCPUs (AMD EPYC).", "ωB97X-D3(BJ) saddle search and vibrations, and single points in four functionals, in PySCF (25 atoms): 12,185 s on 32 vCPUs (AMD EPYC).", "ωB97X-D3(BJ) relaxation of a complex, its vibrations, and single points in four functionals, in PySCF (25 atoms): 22,235 s on 32 vCPUs (AMD EPYC)."]}